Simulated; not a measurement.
{"property": "how strain changes a point defect's energies", "host": "4H-SiC", "formula": "SiC", "defect": "B on a site of Si paired with Sc on a site of Si", "symbol": "B_Si–Sc_Si", "method": "Plane-wave PAW DFT, in a supercell of 400 sites with one k-point at Γ, Gaussian smearing of 0.01 eV and no symmetry, at 0 K and without vibrations, dispersion or spin–orbit coupling. Each charge starts from its own lowest site, structure and spin, which a search of many sites, rebonded shapes and random moves had found in r²SCAN and HSE06, without strain and with an older build. HSE06 relaxed the atoms to 0.005 eV/Å without strain, and to 0.01 at each strain of the series. DD-r²SCAN and r²SCAN each moved the atoms again, without strain. Each method has its own lattice and elastic constants, and its cutoff's middle is 390 eV in HSE06, 450 eV in DD-r²SCAN and 450 eV in r²SCAN. DD-r²SCAN is a dielectric-dependent global hybrid on r²SCAN, whose 15.1% of exact exchange is the inverse of r²SCAN's optical permittivity. G₀W₀ gives only the slope of the host's gap, on r²SCAN's orbitals and lattice and among 6×6×2 k-points. Each relaxed cell was searched for lower electronic states, with an open shell's net spin held. A strained one starts from the unstrained structure and magnetic order, so another form may come lower under strain. Dipoles come from the stress less the perfect supercell's, averaged over the defect's own symmetry. Charged formation energies have Kumagai and Oba's correction, with r²SCAN's static permittivity and its slope in the strain. Their dipoles take the band edge's own slope, in place of the program's estimated offset.", "known_error": "Against measurements, and as a share of their mean size, HSE06 missed the volumes of 12 dopants in Si, Ge, GaAs and diamond by 20% on average, the pressure shifts of 16 levels in Si, Ge, GaAs and InP by 19%, and the traceless dipoles of 6 defects in Si and diamond by 26%, with every clear sign right. Most of those levels' shifts are largely the band's own. No other host was checked, and so no oxide or nitride.", "definitions": "Strain and stress are positive in tension. The conventional cell's a lies along x and its b in the plane of x and y, and tensors are listed as xx, yy, zz, yz, xz and xy. The elastic dipole is minus the formation energy's slope in the strain, with the atoms' chemical potentials fixed. The relaxation volume is that energy's slope in the pressure, where 1 Å³ is 6.24 meV/GPa. It's the crystal's change of volume at a fixed number of sites. An atom's listed neighbours are only its nearest, and may leave out bonds that are over about a tenth longer. A charged defect's values depend on where its electrons go, and have the Fermi level tied to the valence band's top unless they name the conduction band. Where a strain splits either edge, dipoles and slopes take its mean, while the series takes the highest valence state and the lowest conduction one. Under biaxial strain the crystal is a film on the named plane with a free face, and under uniaxial stress a bar along the named direction with free sides, both by linear elasticity. Slopes are for the printed orientation under each equivalent plane or direction. The series takes at each sign the one that lowers the energy most, as if the defect could turn. Each charge is oriented and turned by itself, so the difference of two charges' printed slopes needn't be a level's. The values hold only for the printed form and its copies under the host's symmetry. Any form on an unlike site or along an unlike bond (basal instead of along c, or the reverse) wasn't strained, though it can lie close in energy and have slopes of the other sign.", "notes": ["At the charge -2: In the search this pair lay above its separated parts at every Fermi level, so it isn't bound, and would last only while they can't move."], "host_crystal": {"space_group": "P6_3mc", "a_b_c_Å": {"HSE06": [3.073, 3.073, 10.056], "DD-r²SCAN": [3.069, 3.069, 10.048], "r²SCAN": [3.078, 3.078, 10.077]}, "volume_per_atom_Å3": {"HSE06": 10.28, "DD-r²SCAN": 10.25, "r²SCAN": 10.33}, "bulk_modulus_GPa": {"HSE06": 233, "DD-r²SCAN": 235, "r²SCAN": 227}, "elastic_constants_in_HSE06_GPa": {"C11": 528, "C12": 115, "C13": 58, "C33": 577, "C44": 171, "C66": 207}, "band_gap_eV": {"HSE06": 3.15, "DD-r²SCAN": 3.51, "r²SCAN": 2.61}, "gap_under_pressure_meV_per_GPa": {"HSE06": 2.4, "DD-r²SCAN": 3.0, "r²SCAN": 2.2, "G₀W₀": 4.4}, "dipole_to_add_per_unit_charge_for_the_conduction_band_in_HSE06_eV": [-2.6, -2.6, 6.7, 0.0, 0.0, 0.0]}, "states": [{"charge": 0, "net_spin_μB": 0, "structure_in_HSE06": {"point_group_within_0.1_Å": "1", "in_words": "One B has 3 C at 1.61 to 1.66 Å and 1 C at 1.82 Å, and lies 0.26 Å from a site of Si, which in the perfect crystal has 4 neighbours at a mean 1.88 Å. One Sc has 3 C at 2.10 to 2.16 Å, 1 C at 2.37 Å and 3 Si at 2.91 to 3.02 Å, and lies 0.33 Å from a site of Si, which in the perfect crystal has 4 neighbours at a mean 1.88 Å. One C lies between the sites, with 1 B at 1.61 Å, 1 C at 1.76 Å and 2 Si at 1.99 to 2.00 Å. A site of C, which in the perfect crystal has 4 neighbours at a mean 1.88 Å, is empty, with 1 Sc at 1.56 Å, 2 Si at 1.95 Å and 1 B at 2.03 Å from its middle. The host's other largest moves are C by 0.47 Å.", "nearest_atoms_Å": ["B -1.19 -0.75 0.48", "C 0.19 -0.78 -0.35", "Sc 0.47 1.51 0.16", "C -1.05 -0.84 2.13", "C -2.49 0.00 -0.23", "C -0.70 -2.30 -0.36", "Si 0.46 -0.14 -2.23", "Si 2.03 -1.03 0.36", "C -1.16 2.75 -0.32", "C 2.17 2.75 -0.32", "C 0.52 1.78 2.31", "Si -1.06 2.69 -2.16"]}, "Bader_charges_and_volumes_in_HSE06": "B +1.82 e and 3.0 Å³; Sc +1.81 e and 9.5 Å³; C -2.04 e and 13.7 Å³; the perfect host's C -2.87 e and 16.3 Å³; the perfect host's Si +2.87 e and 4.3 Å³", "elastic_dipole_eV": {"HSE06": [0.3, -2.9, 0.9, 4.5, -0.1, -11.3], "DD-r²SCAN": [0.6, -2.2, 1.3, 4.7, -0.1, -11.5], "r²SCAN": [0.5, -1.8, 1.2, 4.5, -0.1, -10.9]}, "relaxation_volume_Å3": {"HSE06": -0.4, "DD-r²SCAN": -0.1, "r²SCAN": 0.0}, "slopes_of_the_formation_energy": {"meV_per_%_of_biaxial_strain": {"(0 0 1)": {"HSE06": 28, "DD-r²SCAN": 19, "r²SCAN": 15}}, "meV_per_%_of_strain_under_uniaxial_stress": {"[1 0 0]": {"HSE06": -8, "DD-r²SCAN": -9, "r²SCAN": -7}, "[1 1 0]": {"HSE06": 139, "DD-r²SCAN": 135, "r²SCAN": 126}, "[0 1 0]": {"HSE06": -98, "DD-r²SCAN": -103, "r²SCAN": -100}}}}, {"charge": -1, "net_spin_μB": 1, "structure_in_HSE06": {"point_group_within_0.04_Å": "m", "in_words": "One Sc has 4 C at 2.09 to 2.20 Å and 2 Si at 2.94 Å, and lies 0.27 Å from a site of Si, which in the perfect crystal has 4 neighbours at a mean 1.88 Å. One B has 4 C at 1.69 to 1.81 Å, and lies on a site of Si, which in the perfect crystal has 4 neighbours at a mean 1.89 Å. The host's other largest moves are C by 0.46 Å. The largest moments, in μB, are 0.46 on C and 0.13 on Sc.", "nearest_atoms_Å": ["Sc -0.76 -0.44 1.15", "B 0.76 0.44 -1.15", "C 1.01 0.58 0.51", "C 2.14 -0.44 -1.72", "C 0.69 2.07 -1.72", "C -0.76 -0.44 -1.63", "C -0.86 -2.48 0.71", "C -2.58 0.50 0.71", "C -0.85 -0.49 3.35", "Si -0.83 -2.29 -1.12", "Si -2.40 0.42 -1.12"]}, "Bader_charges_and_volumes_in_HSE06": "Sc +1.79 e and 9.2 Å³; B +1.74 e and 3.3 Å³", "elastic_dipole_eV": {"HSE06": [5.1, 4.8, 0.6, -0.3, -0.5, 0.3], "DD-r²SCAN": [5.5, 5.2, 0.9, -0.3, -0.5, 0.3], "r²SCAN": [5.1, 4.8, 0.6, -0.3, -0.5, 0.3]}, "relaxation_volume_Å3": {"HSE06": 2.4, "DD-r²SCAN": 2.6, "r²SCAN": 2.5}, "relaxation_volume_with_the_Fermi_level_at_the_conduction_band_Å3": {"HSE06": 2.0, "DD-r²SCAN": 2.2, "r²SCAN": 2.1}, "slopes_of_the_formation_energy": {"meV_per_%_of_biaxial_strain": {"(0 0 1)": {"HSE06": -97, "DD-r²SCAN": -106, "r²SCAN": -98}}, "meV_per_%_of_strain_under_uniaxial_stress": {"[1 0 0], [1 1 0]": {"HSE06": -40, "DD-r²SCAN": -44, "r²SCAN": -41}, "[0 1 0]": {"HSE06": -35, "DD-r²SCAN": -38, "r²SCAN": -35}}}}, {"charge": -2, "net_spin_μB": 0, "structure_in_HSE06": {"point_group_within_0.1_Å": "m", "in_words": "One Sc has 4 C at 2.08 to 2.20 Å and 2 Si at 2.95 Å, and lies 0.20 Å from a site of Si, which in the perfect crystal has 4 neighbours at a mean 1.88 Å. One B has 4 C at 1.68 to 1.85 Å, and lies on a site of Si, which in the perfect crystal has 4 neighbours at a mean 1.89 Å. The host's other largest moves are C by 0.34 Å.", "nearest_atoms_Å": ["Sc -0.78 -0.45 1.16", "B 0.78 0.45 -1.16", "C 0.94 0.54 0.52", "C 2.16 -0.42 -1.77", "C 0.72 2.08 -1.77", "C -0.75 -0.43 -1.69", "C -0.83 -2.50 0.65", "C -2.58 0.53 0.65", "C -0.83 -0.48 3.35", "Si -0.81 -2.27 -1.17", "Si -2.37 0.43 -1.17"]}, "Bader_charges_and_volumes_in_HSE06": "Sc +1.80 e and 9.1 Å³; B +1.75 e and 3.3 Å³", "elastic_dipole_eV": {"HSE06": [6.1, 5.2, 4.9, 0.0, 0.1, 0.7], "DD-r²SCAN": [6.7, 5.8, 5.2, 0.1, 0.1, 0.8], "r²SCAN": [5.8, 5.0, 4.9, 0.0, 0.1, 0.7]}, "relaxation_volume_Å3": {"HSE06": 3.7, "DD-r²SCAN": 4.0, "r²SCAN": 3.7}, "relaxation_volume_with_the_Fermi_level_at_the_conduction_band_Å3": {"HSE06": 3.0, "DD-r²SCAN": 3.0, "r²SCAN": 3.0}, "slopes_of_the_formation_energy": {"meV_per_%_of_biaxial_strain": {"(0 0 1)": {"HSE06": -103, "DD-r²SCAN": -115, "r²SCAN": -100}}, "meV_per_%_of_strain_under_uniaxial_stress": {"[1 0 0], [1 1 0]": {"HSE06": -46, "DD-r²SCAN": -51, "r²SCAN": -45}, "[0 1 0]": {"HSE06": -31, "DD-r²SCAN": -35, "r²SCAN": -30}}}}], "levels": [{"transition": "(0/-1)", "notes": ["These charges' lowest forms are different centres, on unlike sites, along unlike axes or with their parts exchanged. So this level and its shifts hold only if the defect can move from one to the other."], "above_the_valence_band_eV": {"HSE06": 0.86, "DD-r²SCAN": 0.81, "r²SCAN": 0.29}, "growth_of_its_distance_from_the_valence_band_meV_per_GPa": {"HSE06": 17, "DD-r²SCAN": 17, "r²SCAN": 16}, "growth_of_its_distance_from_the_conduction_band_meV_per_GPa": {"HSE06": -15, "DD-r²SCAN": -14, "r²SCAN": -13}}, {"transition": "(-1/-2)", "above_the_valence_band_eV": {"HSE06": 1.49, "DD-r²SCAN": 1.67, "r²SCAN": 1.18}, "growth_of_its_distance_from_the_valence_band_meV_per_GPa": {"HSE06": 8, "DD-r²SCAN": 9, "r²SCAN": 8}, "growth_of_its_distance_from_the_conduction_band_meV_per_GPa": {"HSE06": -6, "DD-r²SCAN": -6, "r²SCAN": -6}}], "agreement_of_the_methods": "Each of the defect's volumes and slopes has 3 methods. Of the 18 that aren't close to zero, they agree on every sign, and their range is a median 9% of the largest size. They agree on the order of the charges' volumes.", "series_in_HSE06": {"hydrostatic_pressure": {"volume_change_%": [-1.5, 0.0, 1.5], "pressure_GPa": [3.6, 0.0, -3.38], "band_gap_eV": [3.154, 3.146, 3.137], "charge_0": {"change_in_formation_energy_meV": [-13, 0, 2], "mean_distance_from_B_to_its_3_nearest_C_Å": [1.636, 1.646, 1.659], "mean_distance_from_Sc_to_its_3_nearest_C_Å": [2.129, 2.139, 2.15]}, "charge_-1": {"change_in_formation_energy_meV": [50, 0, -54], "mean_distance_from_Sc_to_its_4_nearest_C_Å": [2.122, 2.133, 2.144], "mean_distance_from_B_to_its_4_nearest_C_Å": [1.732, 1.742, 1.753]}, "charge_-2": {"change_in_formation_energy_meV": [80, 0, -82], "mean_distance_from_Sc_to_its_4_nearest_C_Å": [2.114, 2.124, 2.135], "mean_distance_from_B_to_its_4_nearest_C_Å": [1.743, 1.754, 1.765]}, "(0/-1)_between_different_centres_above_the_valence_band_eV": [0.926, 0.863, 0.807], "(-1/-2)_above_the_valence_band_eV": [1.52, 1.491, 1.462]}, "biaxial_strain_on_(0 0 1)": {"strain_%": [-2.0, -1.0, 0.0, 1.0, 2.0], "stress_GPa": [-13.71, -6.58, 0.0, 6.06, 11.62], "volume_change_per_unit_strain": 1.8, "band_gap_eV": [2.986, 3.073, 3.146, 3.145, 3.042], "rise_of_the_valence_top_beyond_its_mean_slope_meV": [14, 3, 0, 62, 158], "charge_0": {"change_in_formation_energy_meV": [-122, -45, 0, 4, -65], "mean_distance_from_B_to_its_3_nearest_C_Å": [1.628, 1.636, 1.646, 1.671, 1.693], "mean_distance_from_Sc_to_its_3_nearest_C_Å": [2.114, 2.127, 2.139, 2.154, 2.168]}, "charge_-1": {"change_in_formation_energy_meV": [136, 84, 0, -169, -389], "mean_distance_from_Sc_to_its_4_nearest_C_Å": [2.101, 2.116, 2.133, 2.149, 2.166], "mean_distance_from_B_to_its_4_nearest_C_Å": [1.713, 1.728, 1.742, 1.757, 1.773]}, "charge_-2": {"change_in_formation_energy_meV": [128, 84, 0, -238, -565], "mean_distance_from_Sc_to_its_4_nearest_C_Å": [2.093, 2.108, 2.124, 2.141, 2.16], "mean_distance_from_B_to_its_4_nearest_C_Å": [1.723, 1.738, 1.754, 1.771, 1.791]}, "(0/-1)_between_different_centres_above_the_valence_band_eV": [1.121, 0.991, 0.863, 0.69, 0.539], "(-1/-2)_above_the_valence_band_eV": [1.483, 1.492, 1.491, 1.422, 1.315]}, "uniaxial_stress_along_[1 0 0]_unless_another_is_named": {"strain_%": [-1.0, 0.0, 1.0], "stress_GPa": [-5.12, 0.0, 4.87], "volume_change_per_unit_strain": 0.71, "band_gap_eV": [3.04, 3.146, 3.068], "rise_of_the_valence_top_beyond_its_mean_slope_meV": [55, 0, 50], "charge_0": {"direction": ["[1 1 0]", null, "[0 1 0]"], "change_in_formation_energy_meV": [-151, 0, -105], "mean_distance_from_B_to_its_3_nearest_C_Å": [1.643, 1.646, 1.645], "mean_distance_from_Sc_to_its_3_nearest_C_Å": [2.135, 2.139, 2.143]}, "charge_-1": {"direction": ["[0 1 0]", null, "[1 0 0]"], "change_in_formation_energy_meV": [-26, 0, -98], "mean_distance_from_Sc_to_its_4_nearest_C_Å": [2.128, 2.133, 2.14], "mean_distance_from_B_to_its_4_nearest_C_Å": [1.737, 1.742, 1.748]}, "charge_-2": {"direction": ["[0 1 0]", null, "[1 0 0]"], "change_in_formation_energy_meV": [-85, 0, -151], "mean_distance_from_Sc_to_its_4_nearest_C_Å": [2.119, 2.124, 2.131], "mean_distance_from_B_to_its_4_nearest_C_Å": [1.748, 1.754, 1.761]}, "(0/-1)_between_different_centres_above_the_valence_band_eV": [0.987, 0.863, 0.87], "(-1/-2)_above_the_valence_band_eV": [1.433, 1.491, 1.438]}}, "run_times": ["HSE06 relaxation and search for lower states of the perfect supercell, in the DFT code (400 atoms): 36 s on one H200.", "HSE06 relaxation and search for lower states, in the DFT code, 3 runs (400 atoms): 35 to 54 s each on one H100.", "HSE06 relaxations and searches for lower states under strain of the perfect supercell, in the DFT code, 4 runs (400 atoms): 63 to 113 s each on one H200.", "HSE06 relaxations and searches for lower states under strain of the perfect supercell, in the DFT code (400 atoms): 61 s on one H100.", "HSE06 relaxations and searches for lower states under strain, in the DFT code, 3 runs (400 atoms): 209 to 395 s each on one H100.", "DD-r²SCAN relaxation and search for lower states of the perfect supercell, in the DFT code (400 atoms): 45 s on one H100.", "DD-r²SCAN relaxation and search for lower states, in the DFT code, 3 runs (400 atoms): 46 to 73 s each on one H100.", "r²SCAN relaxation and search for lower states of the perfect supercell, in the DFT code (400 atoms): 122 s on 16 vCPUs (AMD EPYC).", "r²SCAN relaxation and search for lower states, in the DFT code, 3 runs (400 atoms): 198 to 310 s each on 16 vCPUs (AMD EPYC 9755, Intel Xeon 6975P-C)."]}